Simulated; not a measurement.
{"material": "Pnma Ru₂Si(010) on C2/m SrBi₂O₄(100)", "family": "metals on semiconductors and insulators", "design": {"substrate": "SrBi2O4", "film": "Ru2Si", "fit": 1}, "method": "One abrupt interface between two stoichiometric slabs in vacuum, at 0 K, with the film strained to the substrate. Indices are on the axes of each space group's standard setting. Each crystal was relaxed beforehand in r²SCAN+rVV10 in VASP. The learned potential PET-MAD ranked its faces and endings, and with D3 chose the arrangement, and but for magnetic metals and some other magnets set the film's thinning and inner displacements and each slab's far face, which DFT holds as they are. r²SCAN+rVV10 in our DFT code (PAW, 480 eV, dipole correction) relaxed up to 6 Å on each side of the interface, and the same atoms of each slab alone, for up to three pairs of endings. The values are those of the pair with the highest work of separation less the cost of its two cuts, which is the potential's less what the bare slabs gain in DFT. Band edges are those of the unstrained bulk crystals in HSE06, plus any spin–orbit shift from r²SCAN in VASP, lined up by the atoms' potentials in each slab's middle, and followed to the interface along any field there.", "check_against_measurements": {"summary": "The barriers were compared with published measurements on 249 pairs, whatever face was measured and with a pair's two barriers related by its measured gap, and were 0.45 eV off for electrons and 0.53 for holes (root mean square), with the largest misses on wide gaps. Their differences between two substrates under one metal beat predicting none, though for electrons only narrowly without the gaps of over 5 eV, but those between two metals on one substrate didn't: they were 0.44 eV off against 0.38, though 70% of those measured at 0.2 eV or more had the right sign. The works were compared with those of 62 pairs, mostly from liquid drops on ceramics or glass and then raised by 28% (the median by which the solid metals' calculated surface energies exceed their liquids' measured surface tensions), and were 0.76 J/m² too high on average, most of all on nitrides, SiC and diamond, and their differences were worse than predicting none (1.04 against 0.54 J/m²). The dipole is unchecked. Where two metals' barriers were calculated to differ by 0.65 eV or more, the measured difference was typically a third of that, so a ranking of metals is the calculation's, and may not hold in real contacts. The 25 electron barriers that were calculated at 0.6 eV or less, with 1.5 eV or more for holes, were 0.5 eV too low on average. About a fifth of the library was added after this comparison: most of its magnets, ordered alloys and semimetals, every crystal of over 24 atoms, and those with Pr, Nd or a noble gas. Eleven electron barriers with those metals, seven of them Cr's, were then 0.77 eV off, or 0.43 without Cr on BN, which was 2.2 eV too low. Three more were stopped unfinished.", "properties": {"electron barrier": {"bar": "missed, with an error in a change of substrate of 0.63 eV, against a bar of 0.40 and 1.31 for predicting no change", "least_change_taken_as_resolved": "0.65 eV"}, "hole barrier": {"bar": "missed, with an error in a change of substrate of 0.80 eV, against a bar of 0.40 and 1.71 for predicting no change", "least_change_taken_as_resolved": "0.8 eV"}}, "failed": {"a barrier's change between two metals on one substrate": "an error of 0.44 eV, against a bar of 0.40 and 0.38 for predicting no change", "work of separation": "an error in a change of 1.04 J/m², against a bar of 0.45 and 0.54 for predicting no change"}}, "known_limit": "Against measurements of liquid metals on crystals with a gap, this method's works of separation did worse than predicting no change. They are those of ideal, clean faces, and can be many times the measured ones, above all on diamond, SiC and nitrides. Our DFT code often warns that a k-mesh, which is shifted off Γ, lacks the crystal's symmetry. For 107 bulk crystals with that warning, the HSE06 gaps were within 0.1 eV of VASP's. Its effect on the slabs is untested.", "warnings": ["Nothing tests how far the two crystals would react in time, or whether this interface could be grown. Other faces, endings or oxygen contents can give very different values."], "substrate": {"formula": "SrBi2O4", "space_group": "C2/m", "lattice_lengths_A": [19.207, 4.337, 6.036], "face": "(100)", "cells_in_the_ending": 1, "outer_planes_before_relaxing": "BiO₂, Bi at 0.4 Å, O at 1.9 Å, O at 2.5 Å", "on_the_relaxed_bare_face": "each element's outermost atom lies at a depth of 0.0 Å for Bi, 0.3 Å for O and 3.1 Å for Sr", "hse06_gap_eV": 3.53, "r2scan_rvv10_gap_without_spin_orbit_coupling_eV": 2.99, "spin_orbit_coupling_included": true, "bare_ionisation_energy_eV": 5.39, "bare_electron_affinity_eV": 1.85}, "film": {"formula": "Ru2Si", "space_group": "Pnma", "lattice_lengths_A": [5.26, 4.004, 7.383], "face": "(010)", "cells_in_the_ending": 1, "outer_planes_before_relaxing": "Ru₄Si₂, Ru₄Si₂ at 2.0 Å", "on_the_relaxed_bare_face": "each element's outermost atom lies at a depth of 0.0 Å for Si and 0.0 Å for Ru", "note": "The lattice lengths are the unstrained crystal's, and the bare levels the strained film's.", "bare_work_function_eV": 4.88}, "fit": "2 cells of Ru₂Si(010) on 3 of SrBi₂O₄(100), with [001] along [011], in 78.5 Å² and 156 atoms; the film is strained by +1.3% and −0.2% in the plane and −0.8% along its normal", "values": {"electron_barrier_eV": 0.93, "hole_barrier_eV": 2.6, "work_of_separation_J_per_m2": 1.01, "shortest_distance_across_A": 2.25, "interface_dipole_eV": 2.09}, "standard_errors": {}, "definitions": {"electron_barrier_eV": "The substrate's conduction edge less the Fermi level.", "hole_barrier_eV": "The Fermi level less the substrate's valence edge.", "work_of_separation_J_per_m2": "The energy to part the interface into two relaxed slabs, with the film still strained.", "shortest_distance_across_A": "The shortest distance between an atom of the substrate and one of the film.", "interface_dipole_eV": "How far joining raises the film's levels against the substrate's, from where a common vacuum level puts them."}, "search": ["the learned potential PET-MAD, with D3's dispersion, relaxed 32 placings, and has a work of separation of 1.12 J/m² for this one", "SrBi₂O₄ ends, before relaxing and in one cell of its face, in BiO₂, Bi at 0.4 Å, O at 1.9 Å, O at 2.5 Å", "Ru₂Si ends, before relaxing and in one cell of its face, in Ru₄Si₂, Ru₄Si₂ at 2.0 Å"], "other_endings": [], "bonding": "shortest distance across 2.25 Å (Ru–O, the film's atom first); contacts within 1.17 times their covalent radii and 0.7 Å of both atoms' shortest: Ru–O 3.8 per nm² at 2.25–2.46 Å, Ru–Bi 5.1 per nm² at 2.63–2.90 Å", "structure": {"cell_A": [[4.337, 6.036, 0.0], [-8.675, 6.036, 0.0], [0.0, 0.0, 43.2]], "symbols": "Bi O O Bi O O Sr Sr O O Bi O O Bi Bi O O Bi O O Sr Sr O O Bi O O Bi Bi O O Bi O O Sr Sr O O Bi O O Bi Bi O O Bi O O Sr Sr O O Bi O O Bi Bi O O Bi O O Sr Sr O O Bi O O Bi Bi O O Bi O O Sr Sr O O Bi O O Bi Ru Ru Ru Ru Si Si Ru Ru Ru Ru Si Si Ru Ru Ru Ru Si Si Ru Ru Ru Ru Si Si Ru Ru Ru Ru Si Si Ru Ru Ru Ru Si Si Ru Ru Ru Ru Si Si Ru Ru Ru Ru Si Si Ru Ru Ru Ru Si Si Ru Ru Ru Ru Si Si Ru Ru Ru Ru Si Si Ru Ru Ru Ru Si Si", "substrate_atoms": 84, "positions_from_the_learned_potential_A": [[-2.17, 9.14, 7.25], [-4.33, 9.77, 7.55], [-6.5, 5.21, 7.59], [-4.34, 11.93, 7.67], [-2.17, 8.42, 9.14], [-4.34, 5.84, 9.69], [-4.34, 9.46, 10.31], [-2.17, 6.59, 10.83], [-2.17, 10.22, 11.46], [-4.34, 7.63, 12.0], [-2.17, 10.15, 13.47], [-4.34, 10.83, 13.62], [-2.17, 6.28, 13.62], [-0.0, 6.93, 13.91], [-4.34, 9.82, 16.8], [-2.17, 10.47, 17.08], [-4.34, 11.95, 17.09], [-2.17, 6.6, 17.24], [-4.34, 3.08, 18.71], [-2.15, 6.49, 19.26], [-2.15, 10.15, 19.84], [-4.33, 7.3, 20.34], [-4.34, 10.89, 20.99], [-2.25, 8.28, 21.58], [-4.37, 4.88, 23.22], [-6.55, 5.54, 23.73], [-4.34, 7.1, 23.69], [-2.06, 7.66, 23.52], [2.17, 3.1, 7.25], [0.0, 3.73, 7.55], [2.17, 5.21, 7.59], [-0.0, 5.89, 7.67], [-6.5, 8.42, 9.14], [-4.34, 11.88, 9.69], [0.0, 3.43, 10.31], [-6.5, 6.59, 10.83], [2.17, 4.19, 11.46], [0.0, 1.6, 12.0], [2.17, 4.11, 13.47], [0.0, 4.8, 13.62], [-6.51, 6.28, 13.62], [-4.34, 6.93, 13.91], [0.0, 3.79, 16.8], [2.17, 4.43, 17.08], [0.0, 5.92, 17.09], [-6.51, 6.6, 17.24], [-4.34, 9.12, 18.71], [-6.5, 6.51, 19.25], [2.17, 4.06, 19.84], [-0.02, 1.22, 20.35], [0.03, 4.72, 21.21], [-6.38, 8.24, 21.57], [-4.34, 10.79, 23.03], [2.22, 5.37, 23.69], [-0.05, 0.92, 22.95], [-6.66, 7.72, 23.52], [-2.17, 3.1, 7.25], [-4.33, 3.73, 7.55], [-2.17, 5.21, 7.59], [-4.34, 5.89, 7.67], [-2.17, 2.38, 9.14], [0.0, 5.84, 9.69], [-4.34, 3.43, 10.31], [2.17, 6.59, 10.83], [-2.17, 4.19, 11.46], [0.0, 7.63, 12.0], [-2.17, 4.11, 13.47], [-4.34, 4.8, 13.62], [2.17, 6.28, 13.62], [-0.0, 0.89, 13.91], [-4.34, 3.79, 16.8], [-2.17, 4.43, 17.08], [-4.34, 5.92, 17.09], [2.17, 6.6, 17.24], [-0.0, 3.08, 18.71], [2.15, 6.46, 19.26], [-2.19, 4.09, 19.87], [0.01, 7.18, 20.37], [-4.35, 5.04, 21.18], [-2.23, 2.26, 21.5], [0.02, 4.79, 23.25], [-2.22, 5.46, 23.71], [0.04, 6.91, 22.98], [-2.17, 1.6, 23.43], [1.9, 6.79, 35.84], [-4.3, 11.75, 35.83], [-0.17, 2.52, 35.95], [-5.19, 9.03, 35.95], [1.36, 4.43, 35.93], [-6.59, 7.0, 35.94], [-4.44, 7.32, 33.9], [-6.91, 8.42, 33.91], [-6.6, 5.63, 33.99], [2.64, 4.96, 33.98], [-3.94, 9.74, 33.99], [-0.36, 1.11, 33.99], [1.89, 6.76, 31.99], [-4.26, 11.76, 31.99], [-0.29, 2.42, 31.97], [-5.16, 9.2, 31.97], [1.35, 4.31, 31.97], [-6.47, 7.05, 31.98], [-4.43, 7.37, 30.01], [-6.95, 8.39, 29.96], [-6.6, 5.69, 30.0], [2.64, 4.92, 29.99], [-3.88, 9.82, 30.0], [-0.39, 1.01, 29.98], [1.9, 6.75, 28.1], [-4.29, 11.71, 28.02], [-0.3, 2.47, 28.01], [-5.16, 9.12, 27.99], [1.43, 4.32, 27.93], [-6.5, 6.9, 27.9], [-4.37, 7.35, 25.93], [-6.91, 8.36, 26.08], [-6.55, 5.38, 25.93], [2.65, 5.11, 25.92], [-3.92, 9.72, 26.11], [-0.3, 1.1, 26.11], [-2.44, 9.81, 35.84], [0.04, 8.73, 35.83], [-4.51, 5.53, 35.95], [-0.85, 6.01, 35.95], [-2.98, 7.45, 35.93], [-2.25, 3.99, 35.94], [-0.1, 4.3, 33.9], [-2.58, 5.4, 33.91], [-2.27, 2.61, 33.99], [-1.69, 7.97, 33.98], [0.4, 6.72, 33.99], [-4.7, 4.13, 33.99], [-2.45, 9.77, 31.99], [0.07, 8.75, 31.99], [-4.63, 5.43, 31.97], [-0.82, 6.18, 31.97], [-2.98, 7.33, 31.97], [-2.13, 4.03, 31.98], [-0.08, 4.36, 29.98], [-2.62, 5.36, 30.01], [-2.23, 2.64, 30.0], [-1.73, 7.93, 30.0], [0.45, 6.81, 30.01], [-4.78, 4.07, 30.0], [-2.41, 9.83, 28.12], [0.07, 8.72, 28.14], [-4.54, 5.54, 27.98], [-0.94, 6.14, 28.02], [-2.98, 7.46, 27.92], [-2.18, 3.98, 27.92], [-0.08, 4.3, 26.06], [-2.49, 5.4, 25.96], [-2.42, 2.46, 25.98], [-1.59, 8.21, 26.04], [0.38, 6.66, 26.17], [-4.48, 4.1, 26.14]], "relaxed_positions_A": [[-2.17, 9.14, 7.25], [-4.33, 9.77, 7.55], [-6.5, 5.21, 7.59], [-4.34, 11.93, 7.67], [-2.17, 8.42, 9.14], [-4.34, 5.84, 9.69], [-4.34, 9.46, 10.31], [-2.17, 6.59, 10.83], [-2.17, 10.22, 11.46], [-4.34, 7.63, 12.0], [-2.17, 10.15, 13.47], [-4.34, 10.83, 13.62], [-2.17, 6.28, 13.62], [0.0, 6.93, 13.91], [-4.34, 9.82, 16.8], [-2.17, 10.47, 17.08], [-4.34, 11.95, 17.09], [-2.17, 6.6, 17.24], [-4.34, 3.08, 18.71], [-2.16, 6.51, 19.25], [-2.15, 10.16, 19.87], [-4.33, 7.32, 20.4], [-4.32, 10.91, 20.98], [-2.24, 8.3, 21.58], [-4.38, 4.89, 23.19], [-6.56, 5.55, 23.7], [-4.36, 7.08, 23.57], [-2.08, 7.65, 23.51], [2.17, 3.1, 7.25], [0.0, 3.73, 7.55], [2.17, 5.21, 7.59], [-0.0, 5.89, 7.67], [-6.5, 8.42, 9.14], [-4.34, 11.88, 9.69], [0.0, 3.43, 10.31], [-6.5, 6.59, 10.83], [2.17, 4.19, 11.46], [0.0, 1.6, 12.0], [2.17, 4.11, 13.47], [0.0, 4.8, 13.62], [-6.51, 6.28, 13.62], [-4.34, 6.93, 13.91], [0.0, 3.79, 16.8], [2.17, 4.43, 17.08], [0.0, 5.92, 17.09], [-6.51, 6.6, 17.24], [-4.34, 9.12, 18.71], [-6.5, 6.53, 19.24], [2.17, 4.08, 19.88], [-0.01, 1.24, 20.38], [0.0, 4.75, 21.17], [-6.41, 8.27, 21.57], [-4.34, 10.84, 23.03], [2.21, 5.43, 23.52], [-0.03, 0.96, 22.94], [-6.64, 7.73, 23.53], [-2.17, 3.1, 7.25], [-4.33, 3.73, 7.55], [-2.17, 5.21, 7.59], [-4.34, 5.89, 7.67], [-2.17, 2.38, 9.14], [0.0, 5.84, 9.69], [-4.34, 3.43, 10.31], [2.17, 6.59, 10.83], [-2.17, 4.19, 11.46], [0.0, 7.63, 12.0], [-2.17, 4.11, 13.47], [-4.34, 4.8, 13.62], [2.17, 6.28, 13.62], [0.0, 0.89, 13.91], [-4.34, 3.79, 16.8], [-2.17, 4.43, 17.08], [-4.34, 5.92, 17.09], [2.17, 6.6, 17.24], [0.0, 3.08, 18.71], [2.15, 6.48, 19.24], [-2.2, 4.11, 19.9], [0.0, 7.2, 20.4], [-4.38, 5.02, 21.14], [-2.23, 2.25, 21.48], [0.0, 4.81, 23.23], [-2.21, 5.47, 23.55], [0.02, 6.95, 22.98], [-2.17, 1.62, 23.42], [1.9, 6.76, 35.87], [-4.3, 11.72, 35.86], [-0.17, 2.49, 35.98], [-5.18, 9.0, 35.97], [1.36, 4.4, 35.95], [-6.58, 6.98, 35.96], [-4.44, 7.29, 33.92], [-6.91, 8.39, 33.93], [-6.6, 5.6, 34.01], [2.65, 4.93, 34.01], [-3.94, 9.71, 34.01], [-0.35, 1.09, 34.01], [1.9, 6.73, 32.01], [-4.26, 11.73, 32.01], [-0.29, 2.39, 31.99], [-5.15, 9.17, 31.99], [1.36, 4.28, 31.99], [-6.46, 7.02, 32.0], [-4.4, 7.31, 30.02], [-6.91, 8.35, 30.0], [-6.57, 5.64, 30.01], [2.63, 4.88, 30.0], [-3.87, 9.76, 30.03], [-0.37, 0.99, 30.01], [1.91, 6.74, 28.08], [-4.27, 11.69, 28.07], [-0.26, 2.42, 28.01], [-5.14, 9.1, 28.01], [1.44, 4.3, 27.95], [-6.46, 6.9, 27.94], [-4.4, 7.26, 25.98], [-6.89, 8.31, 26.1], [-6.62, 5.38, 25.95], [2.73, 5.01, 25.96], [-3.9, 9.61, 26.1], [-0.28, 1.03, 26.12], [-2.44, 9.78, 35.87], [0.04, 8.7, 35.86], [-4.5, 5.51, 35.98], [-0.84, 5.98, 35.97], [-2.98, 7.42, 35.95], [-2.25, 3.96, 35.96], [-0.1, 4.28, 33.92], [-2.57, 5.37, 33.93], [-2.26, 2.58, 34.01], [-1.69, 7.94, 34.01], [0.4, 6.69, 34.01], [-4.69, 4.1, 34.01], [-2.44, 9.74, 32.01], [0.08, 8.72, 32.01], [-4.62, 5.41, 31.99], [-0.82, 6.15, 31.99], [-2.98, 7.3, 31.99], [-2.13, 4.0, 32.0], [-0.06, 4.29, 29.99], [-2.57, 5.32, 30.02], [-2.22, 2.62, 30.0], [-1.71, 7.9, 30.01], [0.48, 6.74, 30.02], [-4.72, 4.02, 30.02], [-2.42, 9.8, 28.12], [0.07, 8.69, 28.12], [-4.54, 5.46, 28.0], [-0.89, 6.13, 28.03], [-2.98, 7.4, 27.94], [-2.14, 3.96, 27.94], [-0.03, 4.29, 26.08], [-2.46, 5.37, 25.99], [-2.38, 2.47, 26.0], [-1.64, 8.21, 26.05], [0.38, 6.66, 26.15], [-4.48, 4.08, 26.12]], "largest_force_eV_per_A": 0.05}, "run_times": ["structure search with the learned potential PET-MAD and D3 (156 atoms): 209 s on 16 vCPUs (Intel Xeon).", "r²SCAN+rVV10 potentials and edges of a bulk crystal in our DFT code (14 atoms): 9 s on 16 vCPUs (AMD EPYC).", "HSE06 band edges of a bulk crystal in our DFT code (14 atoms): 13 s on 16 vCPUs (AMD EPYC).", "r²SCAN+rVV10 relaxation of a slab in our DFT code, 3 runs (72 to 156 atoms): 49 to 340 s each on 16 vCPUs (AMD EPYC).", "r²SCAN+rVV10 single point of a slab in our DFT code, 3 runs (72 to 156 atoms): 59 to 400 s each on 16 vCPUs (AMD EPYC)."]}